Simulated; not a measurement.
{"series": "N₂ molecules in amorphous In–Ga–Zn oxides with In:Ga = 1:2", "what_changes": "Zn's share of the cations, and the rate of cooling where the members' names differ in it", "about": "These values are gathered from the members' own records, and the series may have further members that aren't given here. A pair of members is compared in the methods that have both. The methods disagree on it if two put it in opposite orders, each by more than any stated margin, and it's otherwise too close to tell if one is within that margin. Signs are counted likewise. A percentage is null where the mean size is within the margin. Agreement between methods doesn't show that they're right.", "quantities": [{"quantity": "the mean over sites of the barrier of the lowest hop found at charge 0 (N₂ moves to another place), in eV", "methods_and_checks": ["Plane-wave PAW DFT in our DFT code, in periodic amorphous cells of about 72 metal atoms that a learned potential quenched and r²SCAN relaxed. r²SCAN found the structures, and the hybrids are single points there. DD-PBE0 has 1/ε∞ of exact exchange, and HISS is a double range-separated hybrid. Each site is an O that was chosen beside its cell's widest void. \"HSE06, relaxed\" is no single point, but has each structure converged again in HSE06. At each charge DFT relaxed starting structures about the site. Where a first round of those gave a form of the wanted sort, with an even number of electrons, a learned potential proposed more. The lowest form of that sort was taken, which needn't be the lowest in the cell. Where hops were searched, it then settled, step by step, into any lower minimum that it reaches with its charge kept, either over less than 0.2 eV or, if that minimum is no hop away, by a way no higher than its lowest hop. The film wasn't annealed about it. Only whole, neutral N₂ was searched. The first starts lay within about 3.5 Å of the chosen O, and were followed wherever they relaxed to. No dispersion correction was added, which would lower a molecule's energy in the film. Its turning and rattling are treated as harmonic vibrations, which is crude in a wide void. A hop moves the defect by over 1.5 Å, or changes which anions are bonded to each other. It keeps its charge all the way, and in r²SCAN has a barrier back of at least 0.15 eV. Ways on which the charge leaves for a band weren't aimed at, and don't count. A hop may only cross the void that it's in, and leaving that can take several times as much, so the lowest doesn't show how mobile it is. It starts beside its cell's widest void, so the barriers to leaving that are probably higher than those between narrower places. A hop's barrier is r²SCAN's highest saddle over the start, with no zero-point energy or correction for images. Where it has several, those within 0.1 eV of that one were tested too, and some lower ones, as where its prefactor is large. Its rate adds the waiting time over any of them that lengthens the wait by a quarter or more in some method. An untested one may still be the slowest. A rate is along that one way, and counts no time in any minimum but the start. A hop's end may fall further. A single hop may be undone, so these aren't the activation energies of diffusion. A hop is a site's lowest of its sort in r²SCAN, even where the defect would sooner ionise. A site has no value where none of that sort was converged, and may have none where its search suggests a lower one, so those that have one needn't be typical. Nor has it one in a method in which the hop is shallow, with a filled level at its start or a counted saddle over the conduction edge or within 0.3 eV of it. Of a site's hops that end with the same sort of bonds among anions, only the lowest counts, and none does where a lower way was left unjoined. Two sites that lead to one form and hop count once. The methods share their sites, so they can agree on a difference that is only the sites' scatter. At 14 sites of seven such defects in two compositions, r²SCAN's search was repeated with about twice the starts and paths. Two, of F and Cl in an O's place, found lower starts and hadn't ended. Of the others' 14 lowest barriers, eight stayed within 0.05 eV, and six fell, by 3 to 23%, so a lower hop is often missed. Converged again in cells four times as large, in r²SCAN at the lower cutoff, 13 barriers moved by 0.06 eV (root mean square; 4% of their mean), and one of them by about 20%. Another, which moves 26 atoms, didn't converge there. At the same structures, 94 r²SCAN barriers, none of them O₂'s, differed in VASP by 0.05 eV (root mean square; 4% of their mean), and the oxide ion's by 9%. Against the RPA at the same structures, 131 barriers of F, Cl, N₂ and the oxide ion differed by 8% in r²SCAN, 4% in HSE06, 5% in DD-PBE0 and 14% in HISS (root mean squares, over their mean of 1.3 eV). These defects' prefactors weren't tested, and nor was the harmonic approximation. We know of no measured barrier or rate that is surely this defect's, so these values are unchecked."], "members": [{"member": "In:Ga:Zn = 1:2:0, cooled at 10 K/ps", "note": "Over 7 of 8 sites, with a standard error of about 0.27.", "r²SCAN": 1.67, "HSE06": 1.71, "DD-PBE0": 1.72, "HISS": 1.81, "HSE06, relaxed": 1.7}, {"member": "In:Ga:Zn = 1:2:1, cooled at 10 K/ps", "note": "Over 7 of 8 sites, with a standard error of about 0.35.", "r²SCAN": 2.06, "HSE06": 2.14, "DD-PBE0": 2.14, "HISS": 2.21, "HSE06, relaxed": 2.14}], "agreement": {"margin": 0.49, "all methods": {"on_each_member's_sign": {"agree": 2, "disagree": 0}, "on_each_pair's_order": {"agree": 0, "disagree": 0, "too_close_to_tell": 1}}, "HSE06 against r²SCAN": {"on_each_member's_sign": {"agree": 2, "disagree": 0}, "on_each_pair's_order": {"agree": 0, "disagree": 0, "too_close_to_tell": 1}, "mean_difference": 0.06, "mean_absolute_difference_as_percent_of_the_mean_size": 3.2, "mean_absolute_difference_in_changes_between_members_as_percent_of_their_mean_size": null}, "DD-PBE0 against r²SCAN": {"on_each_member's_sign": {"agree": 2, "disagree": 0}, "on_each_pair's_order": {"agree": 0, "disagree": 0, "too_close_to_tell": 1}, "mean_difference": 0.065, "mean_absolute_difference_as_percent_of_the_mean_size": 3.5, "mean_absolute_difference_in_changes_between_members_as_percent_of_their_mean_size": null}, "HISS against r²SCAN": {"on_each_member's_sign": {"agree": 2, "disagree": 0}, "on_each_pair's_order": {"agree": 0, "disagree": 0, "too_close_to_tell": 1}, "mean_difference": 0.145, "mean_absolute_difference_as_percent_of_the_mean_size": 7.8, "mean_absolute_difference_in_changes_between_members_as_percent_of_their_mean_size": null}, "HSE06, relaxed against r²SCAN": {"on_each_member's_sign": {"agree": 2, "disagree": 0}, "on_each_pair's_order": {"agree": 0, "disagree": 0, "too_close_to_tell": 1}, "mean_difference": 0.055, "mean_absolute_difference_as_percent_of_the_mean_size": 2.9, "mean_absolute_difference_in_changes_between_members_as_percent_of_their_mean_size": null}}}, {"quantity": "the mean over sites of log10 of the rate per second of the lowest hop found at charge 0 (N₂ moves to another place), at 400 °C", "methods_and_checks": ["Plane-wave PAW DFT in our DFT code, in periodic amorphous cells of about 72 metal atoms that a learned potential quenched and r²SCAN relaxed. r²SCAN found the structures, and the hybrids are single points there. DD-PBE0 has 1/ε∞ of exact exchange, and HISS is a double range-separated hybrid. Each site is an O that was chosen beside its cell's widest void. \"HSE06, relaxed\" is no single point, but has each structure converged again in HSE06. At each charge DFT relaxed starting structures about the site. Where a first round of those gave a form of the wanted sort, with an even number of electrons, a learned potential proposed more. The lowest form of that sort was taken, which needn't be the lowest in the cell. Where hops were searched, it then settled, step by step, into any lower minimum that it reaches with its charge kept, either over less than 0.2 eV or, if that minimum is no hop away, by a way no higher than its lowest hop. The film wasn't annealed about it. Only whole, neutral N₂ was searched. The first starts lay within about 3.5 Å of the chosen O, and were followed wherever they relaxed to. No dispersion correction was added, which would lower a molecule's energy in the film. Its turning and rattling are treated as harmonic vibrations, which is crude in a wide void. A hop moves the defect by over 1.5 Å, or changes which anions are bonded to each other. It keeps its charge all the way, and in r²SCAN has a barrier back of at least 0.15 eV. Ways on which the charge leaves for a band weren't aimed at, and don't count. A hop may only cross the void that it's in, and leaving that can take several times as much, so the lowest doesn't show how mobile it is. It starts beside its cell's widest void, so the barriers to leaving that are probably higher than those between narrower places. A hop's barrier is r²SCAN's highest saddle over the start, with no zero-point energy or correction for images. Where it has several, those within 0.1 eV of that one were tested too, and some lower ones, as where its prefactor is large. Its rate adds the waiting time over any of them that lengthens the wait by a quarter or more in some method. An untested one may still be the slowest. A rate is along that one way, and counts no time in any minimum but the start. A hop's end may fall further. A single hop may be undone, so these aren't the activation energies of diffusion. A hop is a site's lowest of its sort in r²SCAN, even where the defect would sooner ionise. A site has no value where none of that sort was converged, and may have none where its search suggests a lower one, so those that have one needn't be typical. Nor has it one in a method in which the hop is shallow, with a filled level at its start or a counted saddle over the conduction edge or within 0.3 eV of it. Of a site's hops that end with the same sort of bonds among anions, only the lowest counts, and none does where a lower way was left unjoined. Rates are from harmonic transition-state theory with quantum modes and no thermal expansion, times Skodje and Truhlar's tunnelling factor for a parabolic barrier. A prefactor is one saddle's rate divided by exp(−barrier/kT), so it includes the zero-point energy, which the barrier leaves out. Every method's rate has r²SCAN's prefactor, in which any other mode within 15 cm⁻¹ of zero counts as 15. Two sites that lead to one form and hop count once. The methods share their sites, so they can agree on a difference that is only the sites' scatter. At 14 sites of seven such defects in two compositions, r²SCAN's search was repeated with about twice the starts and paths. Two, of F and Cl in an O's place, found lower starts and hadn't ended. Of the others' 14 lowest barriers, eight stayed within 0.05 eV, and six fell, by 3 to 23%, so a lower hop is often missed. Converged again in cells four times as large, in r²SCAN at the lower cutoff, 13 barriers moved by 0.06 eV (root mean square; 4% of their mean), and one of them by about 20%. Another, which moves 26 atoms, didn't converge there. At the same structures, 94 r²SCAN barriers, none of them O₂'s, differed in VASP by 0.05 eV (root mean square; 4% of their mean), and the oxide ion's by 9%. Against the RPA at the same structures, 131 barriers of F, Cl, N₂ and the oxide ion differed by 8% in r²SCAN, 4% in HSE06, 5% in DD-PBE0 and 14% in HISS (root mean squares, over their mean of 1.3 eV). These defects' prefactors weren't tested, and nor was the harmonic approximation. We know of no measured barrier or rate that is surely this defect's, so these values are unchecked."], "members": [{"member": "In:Ga:Zn = 1:2:0, cooled at 10 K/ps", "note": "Over 7 of 8 sites, with a standard error of about 2.03.", "r²SCAN": 0.3, "HSE06": 0.0, "DD-PBE0": -0.1, "HISS": -0.8, "HSE06, relaxed": 0.1}, {"member": "In:Ga:Zn = 1:2:1, cooled at 10 K/ps", "note": "Over 7 of 8 sites, with a standard error of about 2.49.", "r²SCAN": -3.0, "HSE06": -3.6, "DD-PBE0": -3.6, "HISS": -4.1, "HSE06, relaxed": -3.6}], "agreement": {"margin": 3.52, "all methods": {"on_each_member's_sign": {"agree": 0, "disagree": 0, "too_close_to_tell": 2}, "on_each_pair's_order": {"agree": 0, "disagree": 0, "too_close_to_tell": 1}}, "HSE06 against r²SCAN": {"on_each_member's_sign": {"agree": 0, "disagree": 0, "too_close_to_tell": 2}, "on_each_pair's_order": {"agree": 0, "disagree": 0, "too_close_to_tell": 1}, "mean_difference": -0.45, "mean_absolute_difference_as_percent_of_the_mean_size": null, "mean_absolute_difference_in_changes_between_members_as_percent_of_their_mean_size": null}, "DD-PBE0 against r²SCAN": {"on_each_member's_sign": {"agree": 0, "disagree": 0, "too_close_to_tell": 2}, "on_each_pair's_order": {"agree": 0, "disagree": 0, "too_close_to_tell": 1}, "mean_difference": -0.5, "mean_absolute_difference_as_percent_of_the_mean_size": null, "mean_absolute_difference_in_changes_between_members_as_percent_of_their_mean_size": null}, "HISS against r²SCAN": {"on_each_member's_sign": {"agree": 0, "disagree": 0, "too_close_to_tell": 2}, "on_each_pair's_order": {"agree": 0, "disagree": 0, "too_close_to_tell": 1}, "mean_difference": -1.1, "mean_absolute_difference_as_percent_of_the_mean_size": null, "mean_absolute_difference_in_changes_between_members_as_percent_of_their_mean_size": null}, "HSE06, relaxed against r²SCAN": {"on_each_member's_sign": {"agree": 0, "disagree": 0, "too_close_to_tell": 2}, "on_each_pair's_order": {"agree": 0, "disagree": 0, "too_close_to_tell": 1}, "mean_difference": -0.4, "mean_absolute_difference_as_percent_of_the_mean_size": null, "mean_absolute_difference_in_changes_between_members_as_percent_of_their_mean_size": null}}}, {"quantity": "the mean over sites of the formation energy at charge 0, in eV", "methods_and_checks": ["Plane-wave PAW DFT in our DFT code, in periodic amorphous cells of about 72 metal atoms that a learned potential quenched and r²SCAN relaxed. r²SCAN found the structures, and the hybrids are single points there. DD-PBE0 has 1/ε∞ of exact exchange, and HISS is a double range-separated hybrid. Each site is an O that was chosen beside its cell's widest void. \"HSE06, relaxed\" is no single point, but has each structure converged again in HSE06. At each charge DFT relaxed starting structures about the site. Where a first round of those gave a form of the wanted sort, with an even number of electrons, a learned potential proposed more. The lowest form of that sort was taken, which needn't be the lowest in the cell. Where hops were searched, it then settled, step by step, into any lower minimum that it reaches with its charge kept, either over less than 0.2 eV or, if that minimum is no hop away, by a way no higher than its lowest hop. The film wasn't annealed about it. Only whole, neutral N₂ was searched. The first starts lay within about 3.5 Å of the chosen O, and were followed wherever they relaxed to. No dispersion correction was added, which would lower a molecule's energy in the film. Its turning and rattling are treated as harmonic vibrations, which is crude in a wide void. A formation energy counts from the free molecule at rest. A site that has no such form, as one that traps nothing, has no value. Two sites that lead to one form count once. The methods share their sites, so they can agree on a difference that is only the sites' scatter. At 30 sites of ten such defects in three compositions, r²SCAN's search was repeated with up to twice the starts and other random shakes. Of their 55 forms, 51 kept their energy within 0.05 eV. The other four differed by 0.3 to 0.5 eV (20 to 35% of r²SCAN's mean gap), two each way, so a search can miss a lower form. In cells four times as large, relaxed again in r²SCAN at the lower cutoff and with no new search, 55 formation energies moved by 0.13 eV, and 39 levels by 0.12 (root mean squares; both about 9% of that gap). Those of charged added O, of two holes and of two trapped electrons moved by up to 0.5. At the same structures, 16 r²SCAN levels differed in VASP by 0.04 eV, and 47 formation energies by 0.08 (root mean squares; 3 and 6% of that gap). No energy or level of this defect in an amorphous film was compared with a measurement, so those and their trends with composition are unchecked."], "members": [{"member": "In:Ga:Zn = 1:2:0, cooled at 10 K/ps", "note": "Over 8 of 8 sites, with a standard error of about 0.14. Hops were searched at 8 sites, which lets a form settle lower.", "r²SCAN": 1.51, "HSE06": 1.9, "DD-PBE0": 1.85, "HISS": 1.76, "HSE06, relaxed": 1.89}, {"member": "In:Ga:Zn = 1:2:1, cooled at 10 K/ps", "note": "Over 8 of 8 sites, with a standard error of about 0.09. Hops were searched at 7 sites, which lets a form settle lower.", "r²SCAN": 0.74, "HSE06": 1.08, "DD-PBE0": 1.03, "HISS": 0.91, "HSE06, relaxed": 1.08}], "agreement": {"margin": 0.2, "all methods": {"on_each_member's_sign": {"agree": 2, "disagree": 0}, "on_each_pair's_order": {"agree": 1, "disagree": 0}}, "HSE06 against r²SCAN": {"on_each_member's_sign": {"agree": 2, "disagree": 0}, "on_each_pair's_order": {"agree": 1, "disagree": 0}, "mean_difference": 0.365, "mean_absolute_difference_as_percent_of_the_mean_size": 32.4, "mean_absolute_difference_in_changes_between_members_as_percent_of_their_mean_size": 6.5}, "DD-PBE0 against r²SCAN": {"on_each_member's_sign": {"agree": 2, "disagree": 0}, "on_each_pair's_order": {"agree": 1, "disagree": 0}, "mean_difference": 0.315, "mean_absolute_difference_as_percent_of_the_mean_size": 28.0, "mean_absolute_difference_in_changes_between_members_as_percent_of_their_mean_size": 6.5}, "HISS against r²SCAN": {"on_each_member's_sign": {"agree": 2, "disagree": 0}, "on_each_pair's_order": {"agree": 1, "disagree": 0}, "mean_difference": 0.21, "mean_absolute_difference_as_percent_of_the_mean_size": 18.7, "mean_absolute_difference_in_changes_between_members_as_percent_of_their_mean_size": 10.4}, "HSE06, relaxed against r²SCAN": {"on_each_member's_sign": {"agree": 2, "disagree": 0}, "on_each_pair's_order": {"agree": 1, "disagree": 0}, "mean_difference": 0.36, "mean_absolute_difference_as_percent_of_the_mean_size": 32.0, "mean_absolute_difference_in_changes_between_members_as_percent_of_their_mean_size": 5.2}}}]}